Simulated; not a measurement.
{"formula": "InRh3Te5", "space_group": "P2/m", "property": "Bader charges", "method": {"name": "r²SCAN, with Bader's analysis of the density", "program": "our DFT code", "known_error": "In our tests on over 100 crystals, our DFT code's and VASP's mean charges of an element differed by 0.01 e in the median, and by about 0.3 e at most, in perchlorates, where our DFT code's match a calculation with all the electrons."}, "notes": ["Sites are numbered by element in the order of the structure's list, and are given only where an element's atoms differ by 0.05 e or more.", "A Bader charge is not an oxidation state: in a salt it's usually smaller, and in an alloy it also counts how the atoms share the space.", "Our own script averages the atoms' charges, and gives any maximum of the density on a bond between two like atoms of a non-metal or metalloid to those atoms.", "Electrons between the atoms, as in an electride, count as an atom's unless the density has a maximum there.", "The values leave out spin–orbit coupling."], "values": {"mean_charges_e": {"In": 0.62, "Rh": -0.33, "Te": 0.07}, "charges_of_unlike_sites_e": {"Rh1": -0.18, "Rh2": -0.19, "Rh3": -0.33, "Rh4": -0.46, "Te1": -0.04, "Te2": 0.12, "Te3": 0.09, "Te4": 0.12, "Te5": 0.07}, "mean_basin_volumes_Å3": {"In": 21.6, "Rh": 18.8, "Te": 26.7}}, "structure": {"cell": {"a": 5.46, "b": 3.981, "c": 19.497, "beta": 91.43}, "sites": [["In", "2m", 0.2318, 0, 0.2133], ["Rh", "1a", 0, 0, 0], ["Rh", "1h", 0.5, 0.5, 0.5], ["Rh", "2m", 0.0077, 0, 0.664], ["Rh", "2n", 0.4732, 0.5, 0.837], ["Te", "2m", 0.1981, 0, 0.8776], ["Te", "2m", 0.2188, 0, 0.5432], ["Te", "2n", 0.2728, 0.5, 0.7156], ["Te", "2n", 0.2851, 0.5, 0.0472], ["Te", "2n", 0.2853, 0.5, 0.3744]], "relaxed_in": "r²SCAN", "starting_structure": "a guess, made by putting other elements into another crystal's structure, and relaxing or resizing it with learned potentials"}, "ground_state": {"method": "r²SCAN", "program": "our DFT code", "energy_above_hull_meV_per_atom": 0, "magnetic_order": "none"}, "run_times": {"this_property": ["Our DFT code, r²SCAN single point with Bader charges (18 atoms, 224 k-points): 39 s on 16 vCPUs (AMD EPYC)."]}}